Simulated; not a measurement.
{"formula": "CsZn4Sb3O12", "space_group": "R3", "property": "Bader charges", "method": {"name": "r²SCAN, with Bader's analysis of the density", "program": "our DFT code", "known_error": "In our tests on over 100 crystals, our DFT code's and VASP's mean charges of an element differed by 0.01 e in the median, and by about 0.3 e at most, in perchlorates, where our DFT code's match a calculation with all the electrons."}, "notes": ["Sites are numbered by element in the order of the structure's list, and are given only where an element's atoms differ by 0.05 e or more.", "A Bader charge is not an oxidation state: in a salt it's usually smaller, and in an alloy it also counts how the atoms share the space.", "Our own script averages the atoms' charges, and gives any maximum of the density on a bond between two like atoms of a non-metal or metalloid to those atoms.", "The values leave out spin–orbit coupling.", "The remaining notes are on the crystal's structure and ground state.", "The gap of an oxide of Zn, Cd, In or tetravalent Sn in r²SCAN is often half the real one."], "values": {"mean_charges_e": {"Cs": 0.86, "Zn": 1.36, "Sb": 3.04, "O": -1.28}, "charges_of_unlike_sites_e": {"Zn1": 1.4, "Zn2": 1.35}, "mean_basin_volumes_Å3": {"Cs": 27.5, "Zn": 10.2, "Sb": 9.2, "O": 13.4}}, "structure": {"cell": {"a": 11.005, "c": 7.337}, "sites": [["Cs", "3a", 0, 0, 0.0003], ["Zn", "3a", 0, 0, 0.4889], ["Zn", "9b", 0.1147, 0.3638, 0.8996], ["Sb", "9b", 0.0189, 0.5737, 0.1427], ["O", "9b", 0.0145, 0.6076, 0.6427], ["O", "9b", 0.0546, 0.181, 0.3448], ["O", "9b", 0.1185, 0.3774, 0.6319], ["O", "9b", 0.1792, 0.6977, 0.3105]], "relaxed_in": "r²SCAN", "starting_structure": "a guess, made by putting other elements into another crystal's structure, and relaxing or resizing it with learned potentials"}, "ground_state": {"method": "r²SCAN", "program": "our DFT code", "energy_above_hull_meV_per_atom": 1, "magnetic_order": "none"}, "run_times": {"this_property": ["Our DFT code, r²SCAN single point with Bader charges (20 atoms, 162 k-points): 24 s on 16 vCPUs (Intel Xeon)."]}}